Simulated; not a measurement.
{"material": "Pnma SrSnO₃(010) on Fm-3m CaS(100)", "family": "junctions of semiconductors and insulators", "design": {"substrate": "CaS", "film": "SrSnO3", "fit": 1}, "method": "One abrupt interface between two stoichiometric slabs in vacuum, at 0 K, with the film strained to the substrate. Indices are on the axes of each space group's standard setting. Each crystal was relaxed beforehand in r²SCAN+rVV10 in VASP. The learned potential PET-MAD ranked its faces and endings, and with D3 chose the arrangement, and but for magnetic metals and some other magnets set the film's thinning and inner displacements and each slab's far face, which DFT holds as they are. r²SCAN+rVV10 in our DFT code (PAW, 480 eV, dipole correction) relaxed up to 6 Å on each side of the interface, and the same atoms of each slab alone, for up to three pairs of endings. The values are those of the pair with the highest work of separation less the cost of its two cuts, which is the potential's less what the bare slabs gain in DFT. Band edges are those of the unstrained bulk crystals in HSE06, plus any spin–orbit shift from r²SCAN in VASP, lined up by the atoms' potentials in each slab's middle, and followed to the interface along any field there.", "check_against_measurements": {"summary": "The valence offsets were compared with published measurements on 103 pairs, whatever face was measured, and the conduction offsets on 40, many of them derived from measured gaps. They were 0.91 and 0.93 eV off (root mean square). Half of the valence offsets were within 0.38 eV, but 19 missed by over 1 eV, and the worst by 3.9 eV. Sorted afterwards, those with a face that is said to be made neutral by a partly filled plane, or with a warning of a field, did no better than predicting no change, and those with a gap of over 6 eV were about 1.2 eV off. The work and the dipole are unchecked. About a fifth of the library was added after this comparison: most of its magnets, ordered alloys and semimetals, every crystal of over 24 atoms, and those with Pr, Nd or a noble gas.", "properties": {"valence offset": {"bar": "missed, with a mean error in a change of 0.92 eV, against a bar of 0.35 and 1.76 for predicting no change", "least_change_taken_as_resolved": "0.95 eV"}, "conduction offset": {"bar": "missed, with a mean error in a change of 0.70 eV, against a bar of 0.35 and 1.42 for predicting no change", "least_change_taken_as_resolved": "0.95 eV"}}}, "known_limit": "Our DFT code often warns that a k-mesh, which is shifted off Γ, lacks the crystal's symmetry. For 107 bulk crystals with that warning, the HSE06 gaps were within 0.1 eV of VASP's. Its effect on the slabs is untested.", "warnings": ["Nothing tests how far the two crystals would react in time, or whether this interface could be grown. Other faces, endings or oxygen contents can give very different values."], "substrate": {"formula": "CaS", "space_group": "Fm-3m", "lattice_lengths_A": [5.684, 5.684, 5.684], "face": "(100)", "cells_in_the_ending": 1, "outer_planes_before_relaxing": "CaS, CaS at 2.8 Å", "on_the_relaxed_bare_face": "each element's outermost atom lies at a depth of 0.0 Å for S and 0.1 Å for Ca", "hse06_gap_eV": 3.4, "r2scan_rvv10_gap_without_spin_orbit_coupling_eV": 2.75, "spin_orbit_coupling_included": false, "bare_ionisation_energy_eV": 5.45, "bare_electron_affinity_eV": 2.06}, "film": {"formula": "SrSnO3", "space_group": "Pnma", "lattice_lengths_A": [5.719, 8.081, 5.718], "face": "(010)", "cells_in_the_ending": 1, "outer_planes_before_relaxing": "Sn₂O₂, O₂ at 0.6 Å, Sr₂O₂ at 2.3 Å", "on_the_relaxed_bare_face": "each element's outermost atom lies at a depth of 0.0 Å for O, 0.3 Å for Sn and 2.2 Å for Sr", "note": "The lattice lengths are the unstrained crystal's, and the bare levels the strained film's.", "hse06_gap_eV": 3.57, "r2scan_rvv10_gap_without_spin_orbit_coupling_eV": 2.65, "spin_orbit_coupling_included": true, "bare_ionisation_energy_eV": 7.1, "bare_electron_affinity_eV": 3.53}, "fit": "1 cell of SrSnO₃(010) on 2 of CaS(100), with [100] along [001], in 32.3 Å² and 78 atoms; the film is strained by −0.6% and −0.6% in the plane and +0.6% along its normal", "values": {"valence_offset_eV": -1.78, "conduction_offset_eV": -1.6, "work_of_separation_J_per_m2": 2.04, "shortest_distance_across_A": 2.4, "interface_dipole_eV": -0.13, "alignment": "staggered (type II), with the lower conduction edge in SrSnO₃ and the higher valence edge in CaS"}, "standard_errors": {}, "definitions": {"valence_offset_eV": "The film's valence edge less the substrate's.", "conduction_offset_eV": "The film's conduction edge less the substrate's.", "work_of_separation_J_per_m2": "The energy to part the interface into two relaxed slabs, with the film still strained.", "shortest_distance_across_A": "The shortest distance between an atom of the substrate and one of the film.", "interface_dipole_eV": "How far joining raises the film's levels against the substrate's, from where a common vacuum level puts them."}, "search": ["the learned potential PET-MAD, with D3's dispersion, relaxed 32 placings of 2 pairs of endings, and has a work of separation of 2.10 J/m² for this one", "CaS ends, before relaxing and in one cell of its face, in CaS, CaS at 2.8 Å", "SrSnO₃ ends, before relaxing and in one cell of its face, in Sn₂O₂, O₂ at 0.6 Å, Sr₂O₂ at 2.3 Å"], "other_endings": ["in the same DFT with SrSnO₃ ending in Sr₂O₂, Sn₂O₂ at 1.9 Å, O₂ at 2.3 Å, which ranks 0.61 J/m² behind: valence offset −1.82 eV, conduction offset −1.65 eV, dipole −1.98 eV and work of separation 1.43 J/m², with a bare ionisation energy of 5.29 eV for SrSnO₃ and O–Ca nearest across (its joined cell's furthest atom, of Sr, moved 0.26 Å)"], "bonding": "shortest distance across 2.40 Å (O–Ca, the film's atom first); contacts within 1.17 times their covalent radii and 0.7 Å of both atoms' shortest: O–Ca 12.4 per nm² at 2.40–2.73 Å, Sn–S 6.2 per nm² at 2.49 Å", "structure": {"cell_A": [[4.019, 4.019, 0.0], [-4.019, 4.019, 0.0], [0.0, 0.0, 51.2]], "symbols": "Ca S Ca S Ca S Ca S Ca S Ca S Ca S Ca S Ca S Ca S Ca S Ca S Ca S Ca S Sr Sr O O O O Sn Sn O O Sr Sr O O O O Sn Sn O O Sr Sr O O O O Sn Sn O O Sr Sr O O O O Sn Sn O O Sr Sr O O O O Sn Sn O O", "substrate_atoms": 28, "positions_from_the_learned_potential_A": [[-4.02, 4.02, 6.83], [-2.01, 6.03, 6.75], [-2.01, 6.03, 9.59], [0.0, 8.04, 9.63], [0.0, 0.0, 12.45], [2.01, 2.01, 12.45], [2.01, 2.01, 15.29], [0.0, 0.0, 15.29], [0.0, 0.0, 18.13], [-2.01, 6.03, 18.13], [2.01, 2.02, 20.94], [-4.01, 4.01, 20.98], [-3.97, 4.01, 24.17], [1.96, 2.08, 23.68], [0.0, 4.02, 6.83], [-2.01, 2.01, 6.75], [-2.01, 2.01, 9.59], [0.0, 4.02, 9.63], [-0.0, 4.02, 12.45], [-2.01, 2.01, 12.45], [2.01, 6.03, 15.29], [-0.0, 4.02, 15.29], [-0.0, 4.02, 18.13], [-2.01, 2.01, 18.13], [-2.0, 2.0, 20.94], [-0.01, 4.03, 20.98], [-0.02, 4.07, 24.16], [-1.95, 1.96, 23.68], [-0.18, 3.96, 44.29], [-0.07, 7.86, 44.28], [-2.14, 2.28, 44.45], [-1.76, 5.9, 44.45], [1.63, 4.03, 42.64], [0.0, 1.64, 42.63], [-2.01, 2.01, 42.43], [2.0, 2.02, 42.43], [-1.65, 4.03, 42.16], [-0.0, 6.4, 42.16], [0.1, 4.16, 40.36], [-3.89, 4.13, 40.36], [2.21, 5.73, 40.39], [1.71, 2.23, 40.39], [0.0, 6.32, 38.63], [-1.73, 4.03, 38.64], [2.01, 2.02, 38.36], [-2.01, 2.02, 38.36], [0.01, 1.74, 38.08], [1.74, 4.03, 38.07], [-0.08, 3.9, 36.33], [3.9, 3.95, 36.33], [-2.21, 2.34, 36.32], [-1.7, 5.82, 36.32], [1.74, 4.03, 34.58], [0.01, 1.74, 34.57], [-2.01, 2.02, 34.29], [2.01, 2.02, 34.29], [-1.72, 4.03, 34.01], [0.0, 6.32, 34.02], [0.09, 4.16, 32.26], [-3.89, 4.11, 32.26], [2.22, 5.73, 32.26], [1.71, 2.24, 32.26], [0.01, 6.33, 30.47], [-1.71, 4.03, 30.47], [2.01, 2.03, 30.24], [-1.99, 2.02, 30.24], [0.01, 1.73, 29.97], [1.73, 4.04, 29.96], [-0.09, 3.93, 28.22], [3.92, 3.94, 28.22], [-2.17, 2.27, 28.2], [-1.76, 5.87, 28.2], [1.55, 4.02, 26.28], [-0.0, 1.55, 26.27], [2.0, 6.04, 26.17], [-2.01, 6.02, 26.17], [-1.52, 4.02, 26.01], [-0.0, 6.52, 26.01]], "relaxed_positions_A": [[-4.02, 4.02, 6.83], [-2.01, 6.03, 6.75], [-2.01, 6.03, 9.59], [0.0, 8.04, 9.63], [0.0, 0.0, 12.45], [2.01, 2.01, 12.45], [2.01, 2.01, 15.29], [0.0, 0.0, 15.29], [0.0, 0.0, 18.13], [-2.01, 6.03, 18.13], [2.0, 2.02, 20.92], [-4.01, 4.01, 21.01], [-3.97, 3.99, 24.12], [1.95, 2.07, 23.68], [0.0, 4.02, 6.83], [-2.01, 2.01, 6.75], [-2.01, 2.01, 9.59], [0.0, 4.02, 9.63], [0.0, 4.02, 12.45], [-2.01, 2.01, 12.45], [2.01, 6.03, 15.29], [0.0, 4.02, 15.29], [0.0, 4.02, 18.13], [-2.01, 2.01, 18.13], [-2.0, 2.0, 20.92], [-0.01, 4.03, 21.01], [-0.03, 4.07, 24.12], [-1.95, 1.95, 23.68], [-0.18, 3.95, 44.28], [-0.06, 7.86, 44.28], [-2.14, 2.28, 44.44], [-1.75, 5.9, 44.44], [1.64, 4.03, 42.63], [0.0, 1.64, 42.62], [-2.0, 2.01, 42.42], [2.0, 2.02, 42.42], [-1.65, 4.02, 42.15], [0.0, 6.4, 42.16], [0.1, 4.16, 40.36], [-3.88, 4.13, 40.36], [2.21, 5.73, 40.38], [1.71, 2.22, 40.38], [0.01, 6.32, 38.63], [-1.72, 4.03, 38.64], [2.02, 2.02, 38.35], [-2.0, 2.02, 38.35], [0.01, 1.74, 38.08], [1.74, 4.03, 38.07], [-0.08, 3.9, 36.32], [3.9, 3.95, 36.32], [-2.21, 2.33, 36.32], [-1.7, 5.82, 36.32], [1.74, 4.03, 34.57], [0.01, 1.74, 34.56], [-2.0, 2.02, 34.29], [2.02, 2.02, 34.29], [-1.72, 4.03, 34.0], [0.01, 6.32, 34.01], [0.09, 4.16, 32.26], [-3.89, 4.11, 32.26], [2.22, 5.73, 32.26], [1.71, 2.24, 32.26], [0.01, 6.32, 30.49], [-1.72, 4.03, 30.49], [2.01, 2.03, 30.23], [-2.0, 2.02, 30.23], [0.01, 1.73, 29.97], [1.73, 4.03, 29.97], [-0.08, 3.92, 28.2], [3.92, 3.94, 28.2], [-2.18, 2.28, 28.2], [-1.74, 5.86, 28.2], [1.58, 4.03, 26.32], [0.01, 1.58, 26.31], [2.0, 6.04, 26.17], [-2.0, 6.02, 26.17], [-1.51, 4.03, 26.0], [0.01, 6.53, 26.0]], "largest_force_eV_per_A": 0.026}, "run_times": ["structure search with the learned potential PET-MAD and D3 (78 atoms): 220 s on 16 vCPUs (AMD EPYC).", "r²SCAN+rVV10 potentials and edges of a bulk crystal in our DFT code, 2 runs (2 to 20 atoms): 4 to 15 s each on 16 vCPUs (AMD EPYC).", "HSE06 band edges of a bulk crystal in our DFT code (2 atoms): 10 s on 16 vCPUs (Intel Xeon).", "HSE06 band edges of a bulk crystal in our DFT code (20 atoms): 12 s on 60 vCPUs (AMD EPYC).", "r²SCAN+rVV10 relaxation of a slab in our DFT code, 5 runs (28 to 78 atoms): 27 to 281 s each on 16 vCPUs (AMD EPYC, Intel Xeon).", "r²SCAN+rVV10 single point of a slab in our DFT code, 5 runs (28 to 78 atoms): 9 to 68 s each on 16 vCPUs (AMD EPYC)."]}